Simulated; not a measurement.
{"material": "Pnma GaO₂H(100) on P2/c YTaO₄(010)", "family": "junctions of semiconductors and insulators", "design": {"substrate": "YTaO4", "film": "GaO2H", "fit": 1}, "method": "One abrupt interface between two stoichiometric slabs in vacuum, at 0 K, with the film strained to the substrate. Indices are on the axes of each space group's standard setting. Each crystal was relaxed beforehand in r²SCAN+rVV10 in VASP. The learned potential PET-MAD ranked its faces and endings, and with D3 chose the arrangement, and but for magnetic metals and some other magnets set the film's thinning and inner displacements and each slab's far face, which DFT holds as they are. r²SCAN+rVV10 in our DFT code (PAW, 480 eV, dipole correction) relaxed up to 6 Å on each side of the interface, and the same atoms of each slab alone, for up to three pairs of endings. The values are those of the pair with the highest work of separation less the cost of its two cuts, which is the potential's less what the bare slabs gain in DFT. Band edges are those of the unstrained bulk crystals in HSE06, plus any spin–orbit shift from r²SCAN in VASP, lined up by the atoms' potentials in each slab's middle, and followed to the interface along any field there.", "check_against_measurements": {"summary": "The valence offsets were compared with published measurements on 103 pairs, whatever face was measured, and the conduction offsets on 40, many of them derived from measured gaps. They were 0.91 and 0.93 eV off (root mean square). Half of the valence offsets were within 0.38 eV, but 19 missed by over 1 eV, and the worst by 3.9 eV. Sorted afterwards, those with a face that is said to be made neutral by a partly filled plane, or with a warning of a field, did no better than predicting no change, and those with a gap of over 6 eV were about 1.2 eV off. The work and the dipole are unchecked. About a fifth of the library was added after this comparison: most of its magnets, ordered alloys and semimetals, every crystal of over 24 atoms, and those with Pr, Nd or a noble gas.", "properties": {"valence offset": {"bar": "missed, with a mean error in a change of 0.92 eV, against a bar of 0.35 and 1.76 for predicting no change", "least_change_taken_as_resolved": "0.95 eV"}, "conduction offset": {"bar": "missed, with a mean error in a change of 0.70 eV, against a bar of 0.35 and 1.42 for predicting no change", "least_change_taken_as_resolved": "0.95 eV"}}}, "warnings": ["Nothing tests whether the two crystals would react, or whether this interface could be grown. Other faces, endings or oxygen contents can give very different values."], "caution": "Some of these results are doubtful; see the notes after them.", "substrate": {"formula": "YTaO4", "space_group": "P2/c", "lattice_lengths_A": [5.108, 5.432, 5.293], "face": "(010)", "cells_in_the_ending": 1, "outer_planes_before_relaxing": "O₂, Y at 0.8 Å, Ta at 1.2 Å, O₂ at 1.9 Å", "hse06_gap_eV": 5.63, "r2scan_rvv10_gap_without_spin_orbit_coupling_eV": 4.56, "spin_orbit_coupling_included": true, "bare_ionisation_energy_eV": 8.66, "bare_electron_affinity_eV": 3.03}, "film": {"formula": "GaO2H", "space_group": "Pnma", "lattice_lengths_A": [9.763, 2.968, 4.479], "face": "(100)", "cells_in_the_ending": 1, "outer_planes_before_relaxing": "O, H at 0.3 Å, Ga at 0.8 Å, O at 1.3 Å", "note": "The lattice lengths are the unstrained crystal's, and the bare levels the strained film's.", "hse06_gap_eV": 5.52, "r2scan_rvv10_gap_without_spin_orbit_coupling_eV": 4.35, "spin_orbit_coupling_included": true, "bare_ionisation_energy_eV": 8.7, "bare_electron_affinity_eV": 3.17}, "fit": "4 cells of GaO₂H(100) on 2 of YTaO₄(010), with [01-1] along [001], in 53.7 Å² and 224 atoms; the film is strained by +2.6% and −1.5% in the plane and −0.2% along its normal", "values": {"valence_offset_eV": -0.83, "conduction_offset_eV": -0.94, "work_of_separation_J_per_m2": 0.82, "shortest_distance_across_A": 1.62, "interface_dipole_eV": -0.8, "alignment": "staggered (type II), with the lower conduction edge in GaO₂H and the higher valence edge in YTaO₄"}, "standard_errors": {}, "definitions": {"valence_offset_eV": "The film's valence edge less the substrate's.", "conduction_offset_eV": "The film's conduction edge less the substrate's.", "work_of_separation_J_per_m2": "The energy to part the interface into two relaxed slabs, with the film still strained.", "shortest_distance_across_A": "The shortest distance between an atom of the substrate and one of the film.", "interface_dipole_eV": "How far joining raises the film's levels against the substrate's, from where a common vacuum level puts them."}, "search": ["the learned potential PET-MAD, with D3's dispersion, relaxed 32 placings, and has a work of separation of 0.80 J/m² for this one", "YTaO₄ ends, before relaxing and in one cell of its face, in O₂, Y at 0.8 Å, Ta at 1.2 Å, O₂ at 1.9 Å", "GaO₂H ends, before relaxing and in one cell of its face, in O, H at 0.3 Å, Ga at 0.8 Å, O at 1.3 Å"], "other_endings": [], "bonding": "shortest distance across 1.62 Å (H–O, the film's atom first); contacts within 1.17 times their covalent radii and 0.7 Å of both atoms' shortest: Ga–O 3.7 per nm² at 1.95–1.99 Å, O–Y 7.4 per nm² at 2.22–2.54 Å, O–Ta 1.9 per nm² at 2.74 Å", "structure": {"cell_A": [[0.601, 5.258, 0.0], [-10.216, 0.0, 0.0], [0.0, 0.0, 53.76]], "symbols": "O O Y Ta O O O O Ta Y O O O O Y Ta O O O O Ta Y O O O O Y Ta O O O O Ta Y O O O O Y Ta O O O O Ta Y O O O O Y Ta O O O O Ta Y O O O O Y Ta O O O O Ta Y O O O O Y Ta O O O O Ta Y O O O O Y Ta O O O O Ta Y O O O H Ga O O Ga H O O H Ga O O Ga H O O H Ga O O Ga H O O H Ga O O Ga H O O H Ga O O Ga H O O H Ga O O Ga H O O H Ga O O Ga H O O H Ga O O Ga H O O H Ga O O Ga H O O H Ga O O Ga H O O H Ga O O Ga H O O H Ga O O Ga H O O H Ga O O Ga H O O H Ga O O Ga H O O H Ga O O Ga H O O H Ga O O Ga H O", "substrate_atoms": 96, "positions_from_the_learned_potential_A": [[-3.38, 2.41, 6.58], [-1.43, 0.23, 6.58], [0.45, 3.95, 7.54], [-2.41, 1.32, 7.69], [-3.77, 0.08, 8.44], [-1.04, 2.55, 8.44], [-0.78, 5.2, 9.24], [-3.43, 2.69, 9.24], [-2.1, 3.94, 9.94], [0.15, 1.32, 10.29], [-0.93, 3.13, 11.13], [-3.28, 4.76, 11.12], [-3.59, 2.11, 12.03], [-1.22, 0.52, 12.03], [0.45, 3.94, 12.86], [-2.4, 1.31, 13.24], [-3.74, 0.04, 13.96], [-1.07, 2.59, 13.96], [-0.77, 5.22, 14.64], [-3.43, 2.67, 14.64], [-2.1, 3.94, 15.36], [0.15, 1.31, 15.75], [-0.92, 3.15, 16.57], [-3.28, 4.74, 16.57], [-3.59, 2.11, 17.46], [-1.22, 0.52, 17.46], [0.45, 3.94, 18.29], [-2.4, 1.31, 18.67], [-3.74, 0.04, 19.39], [-1.07, 2.59, 19.39], [-0.77, 5.22, 20.07], [-3.43, 2.67, 20.07], [-2.1, 3.94, 20.79], [0.15, 1.31, 21.18], [-0.92, 3.15, 22.0], [-3.28, 4.74, 22.0], [-3.57, 2.1, 22.84], [-1.19, 0.52, 22.9], [-9.73, 3.98, 23.76], [-2.39, 1.34, 24.08], [-3.71, 0.04, 24.73], [-1.04, 2.61, 24.83], [-1.39, 0.06, 25.57], [-3.44, 2.67, 25.41], [-2.1, 3.96, 26.17], [-10.05, 1.4, 26.65], [-0.95, 3.29, 27.48], [-3.29, 4.68, 27.31], [-8.49, 2.41, 6.58], [-6.53, 0.23, 6.58], [-4.66, 3.95, 7.54], [-7.51, 1.32, 7.69], [-8.88, 0.08, 8.44], [-6.15, 2.55, 8.44], [-5.89, 5.2, 9.24], [-8.54, 2.69, 9.24], [-7.21, 3.94, 9.94], [-4.96, 1.32, 10.29], [-6.04, 3.13, 11.13], [-8.39, 4.76, 11.12], [-8.69, 2.11, 12.03], [-6.33, 0.52, 12.03], [-4.66, 3.94, 12.86], [-7.51, 1.31, 13.24], [-8.84, 0.04, 13.96], [-6.18, 2.59, 13.96], [-5.88, 5.22, 14.64], [-8.54, 2.67, 14.64], [-7.21, 3.94, 15.36], [-4.96, 1.31, 15.75], [-6.03, 3.15, 16.57], [-8.39, 4.74, 16.57], [-8.69, 2.11, 17.46], [-6.33, 0.52, 17.46], [-4.66, 3.94, 18.29], [-7.51, 1.31, 18.67], [-8.84, 0.04, 19.39], [-6.18, 2.59, 19.39], [-5.88, 5.22, 20.07], [-8.54, 2.67, 20.07], [-7.21, 3.94, 20.79], [-4.96, 1.31, 21.18], [-6.03, 3.15, 22.0], [-8.39, 4.74, 22.0], [-8.7, 2.13, 22.91], [-6.37, 0.5, 22.88], [-4.66, 3.92, 23.71], [-7.53, 1.3, 24.1], [-8.88, 0.13, 24.93], [-6.2, 2.53, 24.8], [-5.87, 5.08, 25.46], [-8.57, 2.78, 25.56], [-7.19, 3.92, 26.35], [-4.99, 1.26, 26.47], [-6.39, 2.7, 27.42], [-8.26, 4.88, 27.63], [-3.63, 1.93, 47.18], [-4.07, 2.79, 47.02], [-6.7, 4.49, 46.19], [-4.79, 4.08, 45.81], [-5.12, 1.5, 44.64], [-4.28, 3.17, 44.2], [-6.59, 4.34, 43.65], [-6.14, 3.5, 43.33], [-4.01, 2.58, 42.25], [-3.56, 1.75, 41.91], [-5.89, 2.92, 41.39], [-5.03, 4.58, 40.89], [-5.34, 1.96, 39.81], [-3.48, 1.61, 39.31], [-5.97, 3.06, 38.8], [-6.41, 3.9, 38.46], [-3.75, 2.19, 37.37], [-4.19, 3.03, 37.03], [-6.68, 4.48, 36.52], [-4.82, 4.14, 36.03], [-5.12, 1.5, 34.93], [-4.28, 3.16, 34.45], [-6.6, 4.35, 33.93], [-6.16, 3.51, 33.59], [-4.0, 2.59, 32.53], [-3.55, 1.75, 32.28], [-5.93, 2.96, 31.69], [-5.0, 4.55, 31.16], [-5.37, 1.94, 30.19], [-3.56, 1.83, 29.85], [-4.72, 4.57, 28.02], [-5.53, 5.13, 28.13], [-6.33, 0.62, 47.18], [-6.77, 1.47, 47.02], [-9.4, 3.18, 46.19], [-7.5, 2.77, 45.81], [-7.83, 0.19, 44.64], [-6.98, 1.85, 44.2], [-9.3, 3.02, 43.65], [-8.85, 2.19, 43.33], [-6.71, 1.27, 42.25], [-6.27, 0.43, 41.91], [-8.59, 1.61, 41.39], [-7.74, 3.26, 40.89], [-8.04, 0.64, 39.81], [-6.19, 0.3, 39.31], [-8.67, 1.75, 38.8], [-9.12, 2.58, 38.46], [-6.45, 0.88, 37.37], [-6.89, 1.71, 37.03], [-9.38, 3.16, 36.52], [-7.53, 2.82, 36.03], [-7.83, 0.18, 34.93], [-6.98, 1.85, 34.45], [-9.3, 3.03, 33.93], [-8.86, 2.19, 33.59], [-6.74, 1.27, 32.53], [-6.25, 0.45, 32.28], [-8.65, 1.62, 31.66], [-7.74, 3.22, 31.06], [-8.1, 0.51, 30.13], [-6.29, 0.41, 29.84], [-8.59, 1.74, 29.12], [-9.02, 2.5, 28.67], [-8.43, 4.56, 47.18], [-9.48, 0.16, 47.02], [-1.89, 1.86, 46.19], [0.02, 1.45, 45.81], [0.29, 4.13, 44.64], [-9.69, 0.54, 44.2], [-1.79, 1.71, 43.65], [-1.34, 0.87, 43.33], [-8.82, 5.21, 42.25], [-8.37, 4.38, 41.91], [-1.08, 0.29, 41.39], [-0.23, 1.95, 40.89], [0.07, 4.59, 39.81], [-8.29, 4.24, 39.31], [-1.16, 0.43, 38.8], [-1.6, 1.27, 38.46], [-8.56, 4.82, 37.37], [-9.6, 0.4, 37.03], [-1.87, 1.85, 36.52], [-0.02, 1.51, 36.03], [0.29, 4.12, 34.93], [-9.68, 0.53, 34.45], [-1.79, 1.72, 33.93], [-1.35, 0.88, 33.59], [-8.82, 5.19, 32.51], [-8.38, 4.38, 32.14], [-1.06, 0.26, 31.62], [-0.24, 1.9, 31.13], [0.05, 4.45, 30.07], [-8.41, 4.18, 29.46], [-1.02, 0.29, 29.06], [-1.16, 1.11, 28.52], [-0.92, 3.25, 47.18], [-1.36, 4.1, 47.02], [-4.6, 0.55, 46.19], [-2.69, 0.14, 45.81], [-2.42, 2.81, 44.64], [-1.57, 4.48, 44.2], [-4.49, 0.4, 43.65], [-3.44, 4.82, 43.33], [-1.3, 3.9, 42.25], [-0.86, 3.06, 41.91], [-3.18, 4.24, 41.39], [-2.93, 0.63, 40.89], [-2.63, 3.27, 39.81], [-0.78, 2.93, 39.31], [-3.26, 4.37, 38.8], [-3.71, 5.21, 38.46], [-1.04, 3.51, 37.37], [-1.48, 4.34, 37.03], [-4.57, 0.54, 36.52], [-2.72, 0.19, 36.03], [-2.42, 2.81, 34.93], [-1.57, 4.47, 34.45], [-4.5, 0.4, 33.93], [-3.45, 4.82, 33.59], [-1.28, 3.9, 32.51], [-0.87, 3.07, 32.12], [-3.12, 4.23, 31.65], [-2.92, 0.62, 31.13], [-2.51, 3.27, 30.15], [-0.76, 2.81, 29.42], [-2.65, 1.41, 27.92], [-3.53, 1.83, 28.04]], "relaxed_positions_A": [[-3.38, 2.41, 6.58], [-1.43, 0.23, 6.58], [0.45, 3.95, 7.54], [-2.41, 1.32, 7.69], [-3.77, 0.08, 8.44], [-1.04, 2.55, 8.44], [-0.78, 5.2, 9.24], [-3.43, 2.69, 9.24], [-2.1, 3.94, 9.94], [0.15, 1.32, 10.29], [-0.93, 3.13, 11.13], [-3.28, 4.76, 11.12], [-3.59, 2.11, 12.03], [-1.22, 0.52, 12.03], [0.45, 3.94, 12.86], [-2.4, 1.31, 13.24], [-3.74, 0.04, 13.96], [-1.07, 2.59, 13.96], [-0.77, 5.22, 14.64], [-3.43, 2.67, 14.64], [-2.1, 3.94, 15.36], [0.15, 1.31, 15.75], [-0.92, 3.15, 16.57], [-3.28, 4.74, 16.57], [-3.59, 2.11, 17.46], [-1.22, 0.52, 17.46], [0.45, 3.94, 18.29], [-2.4, 1.31, 18.67], [-3.74, 0.04, 19.39], [-1.07, 2.59, 19.39], [-0.77, 5.22, 20.07], [-3.43, 2.67, 20.07], [-2.1, 3.94, 20.79], [0.15, 1.31, 21.18], [-0.92, 3.15, 22.0], [-3.28, 4.74, 22.0], [-3.57, 2.1, 22.85], [-1.19, 0.53, 22.91], [-9.74, 3.97, 23.75], [-2.39, 1.34, 24.09], [-3.71, 0.03, 24.74], [-1.03, 2.61, 24.84], [-1.39, 0.06, 25.57], [-3.45, 2.67, 25.42], [-2.11, 3.97, 26.17], [-10.05, 1.4, 26.64], [-0.95, 3.3, 27.49], [-3.27, 4.7, 27.33], [-8.49, 2.41, 6.58], [-6.53, 0.23, 6.58], [-4.66, 3.95, 7.54], [-7.51, 1.32, 7.69], [-8.88, 0.08, 8.44], [-6.15, 2.55, 8.44], [-5.89, 5.2, 9.24], [-8.54, 2.69, 9.24], [-7.21, 3.94, 9.94], [-4.96, 1.32, 10.29], [-6.04, 3.13, 11.13], [-8.39, 4.76, 11.12], [-8.69, 2.11, 12.03], [-6.33, 0.52, 12.03], [-4.66, 3.94, 12.86], [-7.51, 1.31, 13.24], [-8.84, 0.04, 13.96], [-6.18, 2.59, 13.96], [-5.88, 5.22, 14.64], [-8.54, 2.67, 14.64], [-7.21, 3.94, 15.36], [-4.96, 1.31, 15.75], [-6.03, 3.15, 16.57], [-8.39, 4.74, 16.57], [-8.69, 2.11, 17.46], [-6.33, 0.52, 17.46], [-4.66, 3.94, 18.29], [-7.51, 1.31, 18.67], [-8.84, 0.04, 19.39], [-6.18, 2.59, 19.39], [-5.88, 5.22, 20.07], [-8.54, 2.67, 20.07], [-7.21, 3.94, 20.79], [-4.96, 1.31, 21.18], [-6.03, 3.15, 22.0], [-8.39, 4.74, 22.0], [-8.7, 2.13, 22.92], [-6.37, 0.5, 22.89], [-4.67, 3.92, 23.7], [-7.54, 1.29, 24.11], [-8.88, 0.12, 24.93], [-6.21, 2.54, 24.8], [-5.87, 5.08, 25.47], [-8.58, 2.77, 25.56], [-7.19, 3.9, 26.34], [-5.0, 1.26, 26.46], [-6.39, 2.7, 27.43], [-8.26, 4.88, 27.64], [-3.62, 1.94, 47.18], [-4.06, 2.8, 47.02], [-6.69, 4.5, 46.19], [-4.78, 4.09, 45.81], [-5.11, 1.51, 44.64], [-4.27, 3.18, 44.2], [-6.59, 4.35, 43.65], [-6.13, 3.51, 43.34], [-4.0, 2.59, 42.25], [-3.56, 1.76, 41.91], [-5.88, 2.93, 41.4], [-5.03, 4.59, 40.89], [-5.33, 1.97, 39.81], [-3.47, 1.62, 39.32], [-5.96, 3.07, 38.8], [-6.4, 3.91, 38.46], [-3.74, 2.2, 37.38], [-4.18, 3.04, 37.03], [-6.67, 4.49, 36.52], [-4.81, 4.14, 36.03], [-5.11, 1.5, 34.93], [-4.27, 3.17, 34.45], [-6.59, 4.35, 33.93], [-6.15, 3.52, 33.59], [-3.99, 2.6, 32.55], [-3.54, 1.75, 32.3], [-5.93, 2.97, 31.68], [-4.98, 4.55, 31.17], [-5.34, 1.93, 30.22], [-3.54, 1.82, 29.84], [-4.73, 4.56, 28.03], [-5.53, 5.13, 28.14], [-6.32, 0.62, 47.18], [-6.76, 1.48, 47.02], [-9.39, 3.19, 46.19], [-7.49, 2.78, 45.81], [-7.82, 0.19, 44.64], [-6.97, 1.86, 44.2], [-9.29, 3.03, 43.65], [-8.84, 2.2, 43.34], [-6.7, 1.28, 42.25], [-6.26, 0.44, 41.91], [-8.58, 1.62, 41.4], [-7.73, 3.27, 40.89], [-8.03, 0.65, 39.81], [-6.18, 0.31, 39.32], [-8.66, 1.75, 38.8], [-9.11, 2.59, 38.46], [-6.44, 0.89, 37.38], [-6.88, 1.72, 37.03], [-9.37, 3.17, 36.52], [-7.52, 2.83, 36.03], [-7.82, 0.19, 34.93], [-6.97, 1.85, 34.45], [-9.29, 3.04, 33.93], [-8.85, 2.2, 33.59], [-6.72, 1.28, 32.55], [-6.24, 0.45, 32.3], [-8.64, 1.62, 31.65], [-7.73, 3.22, 31.07], [-8.08, 0.5, 30.15], [-6.28, 0.41, 29.84], [-8.58, 1.74, 29.11], [-9.01, 2.5, 28.67], [-8.43, 4.57, 47.18], [-9.47, 0.17, 47.02], [-1.88, 1.87, 46.19], [0.02, 1.46, 45.81], [0.3, 4.14, 44.64], [-9.68, 0.55, 44.2], [-1.78, 1.72, 43.65], [-1.33, 0.88, 43.34], [-8.81, 5.22, 42.25], [-8.36, 4.38, 41.91], [-1.07, 0.3, 41.4], [-0.22, 1.96, 40.89], [0.08, 4.6, 39.81], [-8.28, 4.25, 39.32], [-1.15, 0.44, 38.8], [-1.59, 1.28, 38.46], [-8.55, 4.83, 37.38], [-9.59, 0.41, 37.03], [-1.86, 1.86, 36.52], [-0.01, 1.52, 36.03], [0.3, 4.13, 34.93], [-9.68, 0.54, 34.45], [-1.78, 1.73, 33.93], [-1.34, 0.89, 33.59], [-8.81, 5.2, 32.52], [-8.37, 4.39, 32.16], [-1.05, 0.26, 31.61], [-0.23, 1.9, 31.13], [0.07, 4.45, 30.09], [-8.4, 4.19, 29.45], [-1.01, 0.29, 29.06], [-1.16, 1.11, 28.53], [-0.91, 3.25, 47.18], [-1.35, 4.11, 47.02], [-4.59, 0.56, 46.19], [-2.68, 0.15, 45.81], [-2.41, 2.82, 44.64], [-1.56, 4.49, 44.2], [-4.48, 0.4, 43.65], [-3.43, 4.83, 43.34], [-1.3, 3.91, 42.25], [-0.85, 3.07, 41.91], [-3.17, 4.25, 41.4], [-2.92, 0.64, 40.89], [-2.62, 3.28, 39.81], [-0.77, 2.94, 39.32], [-3.26, 4.38, 38.8], [-3.7, 5.22, 38.46], [-1.03, 3.51, 37.38], [-1.47, 4.35, 37.03], [-4.57, 0.54, 36.52], [-2.71, 0.2, 36.03], [-2.41, 2.82, 34.93], [-1.56, 4.48, 34.45], [-4.49, 0.41, 33.93], [-3.44, 4.83, 33.59], [-1.27, 3.91, 32.52], [-0.87, 3.07, 32.14], [-3.11, 4.24, 31.65], [-2.9, 0.62, 31.13], [-2.49, 3.26, 30.16], [-0.75, 2.81, 29.41], [-2.67, 1.42, 27.9], [-3.55, 1.85, 28.04]], "largest_force_eV_per_A": 0.079}, "notes_on_the_results": {"warnings": ["The joined cell has rearranged, moving an atom of H in GaO₂H by 2.8 Å, and another search could end elsewhere."]}, "run_times": ["structure search with the learned potential PET-MAD and D3 (224 atoms): 1,260 s on 16 vCPUs (AMD EPYC).", "r²SCAN+rVV10 potentials and edges of a bulk crystal in our DFT code, 2 runs (12 to 16 atoms): 4 to 7 s each on 16 vCPUs (AMD EPYC, Intel Xeon).", "HSE06 band edges of a bulk crystal in our DFT code, 2 runs (12 to 16 atoms): 7 to 12 s each on 16 vCPUs (AMD EPYC).", "r²SCAN+rVV10 relaxation of a slab in our DFT code, 3 runs (96 to 224 atoms): 68 to 752 s each on 16 vCPUs (AMD EPYC).", "r²SCAN+rVV10 single point of a slab in our DFT code, 3 runs (96 to 224 atoms): 31 to 133 s each on 16 vCPUs (AMD EPYC, Intel Xeon)."]}